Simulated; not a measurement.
{"material": "amorphous Si₉₅Ti₅ oxynitride with 12% N", "family": "silicate, aluminate and oxynitride glasses", "design": {"Al": 0, "Mg": 0, "Sr": 0, "La": 0, "Y": 0, "Sc": 0, "Ta": 0, "Ti": 5, "nitrogen": 12}, "nominal_atomic_percent": {"Si": 32.91, "Ti": 1.73, "O": 57.52, "N": 7.84}, "method": "One small cell of this glass, which a learned potential quenched from the melt. r²SCAN in the DFT code relaxed the atoms without spin, in a cell whose volume the potential had set, and HSE06 was run on the result. A gap lies between a cell's highest filled and lowest empty levels at Γ, so tail and defect states count. The formation energy is from the elements' crystals and O₂ and N₂ molecules, with no correction. The quench is many orders of magnitude faster than any real melt's, and the glass has no hydrogen or pores, so a deposited film may be denser or lighter. This composition may crystallise, unmix or lose nitrogen when it is really melted.", "check_against_measurements": "None of these values has been checked against measurements.", "atoms_in_the_cell": {"N": 6, "O": 45, "Si": 26, "Ti": 1}, "shows_crystalline_order": false, "formation_energy_ev_per_atom": -2.629, "r2scan_gap_ev": 3.219, "hse06_gap_ev": 4.451, "relaxation": {"converged": true, "steps": 7, "energy_change_ev": -0.09, "largest_force_left_ev_per_angstrom": 0.009}, "structure_from_the_learned_potential": {"cubic_cell_side_angstrom": 10.396, "positions_angstrom": {"N": [[8.215, 2.558, 6.77], [5.793, 9.376, 5.016], [1.291, 9.103, 10.023], [4.313, 8.413, 7.085], [3.62, 2.124, 1.922], [4.783, 9.707, 2.757]], "O": [[4.165, 4.61, 3.039], [6.403, 1.375, 3.2], [10.285, 5.337, 0.344], [5.756, 3.113, 7.531], [1.631, 1.817, 8.87], [9.541, 8.282, 7.363], [7.835, 0.851, 1.091], [1.915, 4.382, 9.532], [3.939, 2.869, 9.463], [0.518, 2.482, 5.86], [1.88, 4.204, 1.839], [9.957, 0.568, 7.312], [8.42, 6.861, 9.318], [10.154, 9.269, 4.845], [8.324, 9.397, 9.51], [9.158, 1.085, 4.619], [5.974, 2.683, 0.772], [6.083, 0.485, 7.163], [10.142, 9.973, 2.291], [7.977, 3.209, 2.335], [4.433, 0.508, 0.318], [7.956, 5.476, 1.15], [1.21, 4.895, 5.058], [4.639, 7.048, 3.936], [2.206, 10.142, 7.232], [2.587, 2.94, 4.283], [9.246, 4.905, 3.662], [4.78, 5.744, 8.011], [10.117, 0.624, 10.318], [5.014, 4.881, 5.517], [7.832, 9.608, 3.343], [7.598, 1.474, 9.035], [7.145, 5.16, 7.017], [8.615, 4.31, 9.0], [6.921, 8.39, 7.536], [2.157, 10.293, 1.781], [9.601, 4.775, 6.497], [9.757, 6.878, 5.107], [1.486, 7.879, 6.254], [2.078, 6.602, 0.684], [3.09, 9.123, 4.799], [2.606, 3.506, 7.052], [6.651, 5.343, 3.435], [4.079, 7.859, 9.839], [2.403, 7.036, 8.441]], "Si": [[5.128, 5.483, 3.998], [8.443, 0.518, 10.035], [0.738, 10.049, 0.978], [9.343, 10.099, 3.731], [10.331, 8.108, 5.939], [6.857, 1.858, 7.617], [2.768, 8.877, 6.38], [10.034, 5.315, 5.028], [7.025, 2.035, 1.834], [6.315, 10.185, 3.579], [8.294, 8.203, 8.408], [8.401, 4.19, 7.369], [4.479, 8.664, 4.111], [9.557, 1.646, 6.125], [1.467, 5.092, 0.525], [3.027, 3.469, 2.791], [4.476, 2.162, 0.414], [5.811, 9.299, 6.73], [1.778, 3.456, 5.609], [4.058, 7.195, 8.301], [3.726, 0.346, 1.825], [7.965, 4.792, 2.647], [2.523, 3.158, 8.674], [2.386, 7.751, 9.953], [8.8, 5.497, 10.134], [5.597, 4.693, 7.031]], "Ti": [[0.954, 0.188, 8.491]]}}, "structure_relaxed_by_dft": {"cubic_cell_side_angstrom": 10.396, "positions_angstrom": {"N": [[8.231, 2.564, 6.77], [5.789, 9.38, 5.014], [1.31, 9.107, 10.024], [4.316, 8.4, 7.074], [3.618, 2.139, 1.924], [4.744, 9.707, 2.774]], "O": [[4.186, 4.618, 3.054], [6.345, 1.373, 3.165], [10.302, 5.381, 0.37], [5.786, 3.123, 7.554], [1.608, 1.834, 8.83], [9.537, 8.239, 7.358], [7.822, 0.838, 1.096], [1.894, 4.386, 9.534], [3.908, 2.856, 9.454], [0.528, 2.48, 5.857], [1.908, 4.236, 1.848], [9.948, 0.56, 7.294], [8.425, 6.863, 9.33], [10.106, 9.263, 4.863], [8.323, 9.411, 9.479], [9.154, 1.091, 4.602], [5.962, 2.671, 0.738], [6.141, 0.469, 7.161], [10.132, 9.946, 2.299], [7.944, 3.196, 2.339], [4.405, 0.509, 0.33], [7.961, 5.462, 1.153], [1.202, 4.892, 5.024], [4.637, 7.055, 3.98], [2.193, 10.068, 7.29], [2.608, 2.949, 4.299], [9.235, 4.861, 3.668], [4.814, 5.751, 8.024], [10.122, 0.622, 10.323], [5.052, 4.898, 5.534], [7.803, 9.619, 3.35], [7.606, 1.497, 9.055], [7.185, 5.175, 7.027], [8.659, 4.32, 9.009], [6.924, 8.355, 7.526], [2.136, 10.322, 1.785], [9.638, 4.773, 6.508], [9.725, 6.86, 5.077], [1.473, 7.845, 6.216], [2.119, 6.611, 0.655], [3.076, 9.141, 4.825], [2.591, 3.542, 7.052], [6.661, 5.358, 3.443], [4.094, 7.878, 9.821], [2.421, 7.038, 8.422]], "Si": [[5.143, 5.497, 4.01], [8.448, 0.52, 10.041], [0.729, 10.029, 0.981], [9.317, 10.089, 3.727], [10.306, 8.078, 5.928], [6.88, 1.856, 7.618], [2.749, 8.834, 6.39], [10.024, 5.301, 5.019], [6.995, 2.031, 1.819], [6.281, 10.189, 3.563], [8.292, 8.193, 8.407], [8.435, 4.194, 7.38], [4.458, 8.67, 4.132], [9.565, 1.644, 6.107], [1.487, 5.116, 0.535], [3.043, 3.484, 2.803], [4.459, 2.153, 0.404], [5.825, 9.282, 6.722], [1.774, 3.469, 5.601], [4.074, 7.194, 8.304], [3.702, 0.361, 1.832], [7.956, 4.779, 2.649], [2.506, 3.177, 8.667], [2.401, 7.761, 9.927], [8.818, 5.506, 10.149], [5.64, 4.71, 7.042]], "Ti": [[0.949, 0.209, 8.478]]}}, "run_times": ["a learned potential's quench at 7 K/ps in LAMMPS, 4 melts to a run, 4 runs (396 to 404 atoms): 4,221 to 6,425 s each on 4 vCPUs (AMD EPYC).", "a learned potential's quench of 6 small cells in LAMMPS (78 atoms): 295 s on 4 vCPUs (AMD EPYC).", "r²SCAN relaxation, 6 runs (78 atoms): 30 to 99 s each on 16 vCPUs (Intel Xeon).", "r²SCAN single point, 6 runs (78 atoms): 7 to 19 s each on 16 vCPUs (Intel Xeon).", "HSE06 single point, 6 runs (78 atoms): 17 to 36 s each on 16 vCPUs (Intel Xeon)."]}